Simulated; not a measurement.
{"formula": "MgMnGa4Se8", "space_group": "C2", "property": "magnetic ground state among collinear orders", "method": {"name": "r²SCAN+rVV10", "program": "dft", "known_error": "On insulators without a U in our tests, it told rightly whether a magnet has a net moment or is an antiferromagnet in 124 of 135, missed measured ordered moments by 0.4 μB on average, and gave an order to 9 of 22 that really have none. Its competing phases and elements may have used any of our builds. Put on one zero, their energies agreed within 0.13 meV per atom in nine of ten, but about one magnetic run in fifty ended in another state."}, "notes": ["The moments are spins alone, and a site's is that within a sphere whose radius is about 0.4 of its atom's shortest bond.", "Without a U, the gap in r²SCAN+rVV10 of a compound with moments on an open d shell can be several times too narrow."], "caution": "Some of these results are doubtful; see the notes after them.", "structure": {"cell": {"a": 8.037, "b": 10.772, "c": 8.038, "beta": 90}, "sites": [["Mg", "2a", 0, 0, 0], ["Mn", "2b", 0, 0.499, 0.5], ["Ga", "2a", 0, 0.4986, 0], ["Ga", "2b", 0, 1.0004, 0.5], ["Ga", "4c", 0.2504, 0.7496, 0.2517], ["Se", "4c", 0.0088, 0.1361, 0.2621], ["Se", "4c", 0.0072, 0.6333, 0.7592], ["Se", "4c", 0.2387, 0.3631, 0.0074], ["Se", "4c", 0.2401, 0.8657, 0.5088]], "relaxed_in": "r²SCAN+rVV10", "starting_structure": "a guess, made by putting other elements into another crystal's structure, and relaxing or resizing it with learned potentials"}, "values": {"magnetic_order": "antiferromagnetic", "kind_of_order_is_decided_in_this_method": true, "net_moment_μB_per_formula_unit": 0.0, "site_moments_μB": {"Mn": [4.28, -4.28]}, "list_of_orders": [{"order": "the ground state's order (spins opposed in half of the Mn–Mn pairs at 6.72 Å and all at 8.04 Å)", "energy_meV_per_magnetic_atom": -6.4}, {"order": "spins opposed in none of the Mn–Mn pairs at 6.72 Å and all at 8.04 Å", "energy_meV_per_magnetic_atom": -4.1}, {"order": "spins opposed in all of the Mn–Mn pairs at 6.72 Å and all at 8.04 Å", "energy_meV_per_magnetic_atom": -4.0}, {"order": "spins opposed in half of the Mn–Mn pairs at 6.72 Å and none at 8.04 Å", "energy_meV_per_magnetic_atom": -3.6}, {"order": "parallel spins", "energy_meV_per_magnetic_atom": 0}]}, "ground_state": {"method": "r²SCAN+rVV10", "program": "dft", "energy_above_hull_meV_per_atom": 0}, "notes_on_the_results": {"notes": ["By their coarse meshes of k-points, the list's energies can be several meV off.", "Spins are opposed in half of the Mn–Mn pairs at 6.72 Å and in all at 8.04 Å. The spins form alternating (111) layers, 5.0 Å apart. With its spins parallel, the net moment is 5.00 μB per formula unit, which counts the spin outside the spheres too.", "This is the lowest state found from six collinear starts. The list's distances and energies, per Mn, are from rougher runs with fewer k-points, on the structure relaxed from parallel spins. With the full k-points, and relaxed only where that promised a gain, this state lies 6.3 meV per Mn below parallel spins. Relaxing this order promised next to no gain, so its structure is the one to which the parallel start relaxed. The list leaves out further states, from −1.8 up."]}}